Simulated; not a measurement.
{"series": "The size of a vacancy of Si in crystals with a gap, at the charge -4", "what_changes": "the host", "about": "These values are gathered from the members' own records, and the series may have further members that aren't given here. A pair of members is compared in the methods that have both. The methods disagree on it if two put it in opposite orders, each by more than any stated margin, and it's otherwise too close to tell if one is within that margin. Signs are counted likewise. A percentage is null where the mean size is within the margin. Agreement between methods doesn't show that they're right.", "quantities": [{"quantity": "the relaxation volume with the Fermi level tied to the valence band's edge, in Å³", "methods_and_checks": ["Plane-wave PAW DFT, from supercells' stresses, with each method on its own lattice. Against measurements, and as a share of their mean size, HSE06 missed the volumes of 12 dopants in Si, Ge, GaAs and diamond by 20% on average, the pressure shifts of 16 levels in Si, Ge, GaAs and InP by 19%, and the traceless dipoles of 6 defects in Si and diamond by 26%, with every clear sign right. Most of those levels' shifts are largely the band's own. No other host was checked, and so no oxide or nitride."], "members": [{"member": "zircon-type HfSiO4", "note": "The search had doubts of its own about this state, such as a rearranged host or a poor fit to a point charge. This volume probably depends on the supercell.", "HSE06": 7.2, "DD-r²SCAN": 6.4, "r²SCAN": 6.7, "HSEsol": 6.0}, {"member": "zircon-type ZrSiO4", "HSE06": 15.4, "DD-r²SCAN": 14.2, "r²SCAN": 14.5, "HSEsol": 13.8}], "agreement": {"margin": 0.7, "all methods": {"on_each_member's_sign": {"agree": 2, "disagree": 0}, "on_each_pair's_order": {"agree": 1, "disagree": 0}}, "DD-r²SCAN against HSE06": {"on_each_member's_sign": {"agree": 2, "disagree": 0}, "on_each_pair's_order": {"agree": 1, "disagree": 0}, "mean_difference": -1.0, "mean_absolute_difference_as_percent_of_the_mean_size": 8.8, "mean_absolute_difference_in_changes_between_members_as_percent_of_their_mean_size": 4.9}, "r²SCAN against HSE06": {"on_each_member's_sign": {"agree": 2, "disagree": 0}, "on_each_pair's_order": {"agree": 1, "disagree": 0}, "mean_difference": -0.7, "mean_absolute_difference_as_percent_of_the_mean_size": 6.2, "mean_absolute_difference_in_changes_between_members_as_percent_of_their_mean_size": 4.9}, "HSEsol against HSE06": {"on_each_member's_sign": {"agree": 2, "disagree": 0}, "on_each_pair's_order": {"agree": 1, "disagree": 0}, "mean_difference": -1.4, "mean_absolute_difference_as_percent_of_the_mean_size": 12.4, "mean_absolute_difference_in_changes_between_members_as_percent_of_their_mean_size": 4.9}}}]}